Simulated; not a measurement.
{"material": "I4/mmm HfH₂(101) on R-3m MgB₉N(10-11)", "family": "metals on semiconductors and insulators", "design": {"substrate": "MgB9N", "film": "HfH2", "fit": 1}, "method": "One abrupt interface between two stoichiometric slabs in vacuum, at 0 K, with the film strained to the substrate. Indices are on the axes of each space group's standard setting. Each crystal was relaxed beforehand in r²SCAN+rVV10 in VASP. The learned potential PET-MAD ranked its faces and endings, and with D3 chose the arrangement, and but for magnetic metals and some other magnets set the film's thinning and inner displacements and each slab's far face, which DFT holds as they are. r²SCAN+rVV10 in our DFT code (PAW, 480 eV, dipole correction) relaxed up to 6 Å on each side of the interface, and the same atoms of each slab alone, for up to three pairs of endings. The values are those of the pair with the highest work of separation less the cost of its two cuts, which is the potential's less what the bare slabs gain in DFT. Band edges are those of the unstrained bulk crystals in HSE06, plus any spin–orbit shift from r²SCAN in VASP, lined up by the atoms' potentials in each slab's middle, and followed to the interface along any field there.", "check_against_measurements": {"summary": "The barriers were compared with published measurements on 249 pairs, whatever face was measured and with a pair's two barriers related by its measured gap, and were 0.45 eV off for electrons and 0.53 for holes (root mean square), with the largest misses on wide gaps. Their differences between two substrates under one metal beat predicting none, though for electrons only narrowly without the gaps of over 5 eV, but those between two metals on one substrate didn't: they were 0.44 eV off against 0.38, though 70% of those measured at 0.2 eV or more had the right sign. The works were compared with those of 62 pairs, mostly from liquid drops on ceramics or glass and then raised by 28% (the median by which the solid metals' calculated surface energies exceed their liquids' measured surface tensions), and were 0.76 J/m² too high on average, most of all on nitrides, SiC and diamond, and their differences were worse than predicting none (1.04 against 0.54 J/m²). The dipole is unchecked. Where two metals' barriers were calculated to differ by 0.65 eV or more, the measured difference was typically a third of that, so a ranking of metals is the calculation's, and may not hold in real contacts. The 25 electron barriers that were calculated at 0.6 eV or less, with 1.5 eV or more for holes, were 0.5 eV too low on average. About a fifth of the library was added after this comparison: most of its magnets, ordered alloys and semimetals, every crystal of over 24 atoms, and those with Pr, Nd or a noble gas. Eleven electron barriers with those metals, seven of them Cr's, were then 0.77 eV off, or 0.43 without Cr on BN, which was 2.2 eV too low. Three more were stopped unfinished.", "properties": {"electron barrier": {"bar": "missed, with an error in a change of substrate of 0.63 eV, against a bar of 0.40 and 1.31 for predicting no change", "least_change_taken_as_resolved": "0.65 eV"}, "hole barrier": {"bar": "missed, with an error in a change of substrate of 0.80 eV, against a bar of 0.40 and 1.71 for predicting no change", "least_change_taken_as_resolved": "0.8 eV"}}, "failed": {"a barrier's change between two metals on one substrate": "an error of 0.44 eV, against a bar of 0.40 and 0.38 for predicting no change", "work of separation": "an error in a change of 1.04 J/m², against a bar of 0.45 and 0.54 for predicting no change"}}, "known_limit": "Against measurements of liquid metals on crystals with a gap, this method's works of separation did worse than predicting no change. They are those of ideal, clean faces, and can be many times the measured ones, above all on diamond, SiC and nitrides. Our DFT code often warns that a k-mesh, which is shifted off Γ, lacks the crystal's symmetry. For 107 bulk crystals with that warning, the HSE06 gaps were within 0.1 eV of VASP's. Its effect on the slabs is untested.", "warnings": ["Nothing tests how far the two crystals would react in time, or whether this interface could be grown. Other faces, endings or oxygen contents can give very different values."], "caution": "Some of these results are doubtful; see the notes after them.", "substrate": {"formula": "MgB9N", "space_group": "R-3m", "lattice_lengths_A": [5.476, 5.476, 19.963], "face": "(10-11)", "cells_in_the_ending": 1, "outer_planes_before_relaxing": "B₄, N at 0.3 Å, MgB₅ at 0.9 Å, MgB₅ at 2.5 Å", "on_the_relaxed_bare_face": "each element's outermost atom lies at a depth of 0.0 Å for B, 0.1 Å for N and 0.2 Å for Mg", "hse06_gap_eV": 2.35, "r2scan_rvv10_gap_without_spin_orbit_coupling_eV": 1.86, "spin_orbit_coupling_included": false, "bare_ionisation_energy_eV": 5.6, "bare_electron_affinity_eV": 3.25}, "film": {"formula": "HfH2", "space_group": "I4/mmm", "lattice_lengths_A": [3.45, 3.45, 4.309], "face": "(101)", "cells_in_the_ending": 1, "outer_planes_before_relaxing": "H, Hf at 0.7 Å, H at 1.3 Å, H at 2.7 Å", "on_the_relaxed_bare_face": "each element's outermost atom lies at a depth of 0.0 Å for H and 0.9 Å for Hf", "note": "The lattice lengths are the unstrained crystal's, and the bare levels the strained film's.", "bare_work_function_eV": 3.82}, "fit": "8 cells of HfH₂(101) on 2 of MgB₉N(10-11), with [10-1] along [1-210], in 74.9 Å² and 272 atoms; the film is strained by −0.8% and −0.9% in the plane and +1.1% along its normal", "values": {"electron_barrier_eV": 0.81, "hole_barrier_eV": 1.54, "work_of_separation_J_per_m2": 2.87, "shortest_distance_across_A": 1.39, "interface_dipole_eV": -0.24}, "standard_errors": {"electron_barrier_eV": 0.06, "hole_barrier_eV": 0.06, "interface_dipole_eV": 0.06}, "definitions": {"electron_barrier_eV": "The substrate's conduction edge less the Fermi level.", "hole_barrier_eV": "The Fermi level less the substrate's valence edge.", "work_of_separation_J_per_m2": "The energy to part the interface into two relaxed slabs, with the film still strained.", "shortest_distance_across_A": "The shortest distance between an atom of the substrate and one of the film.", "interface_dipole_eV": "How far joining raises the film's levels against the substrate's, from where a common vacuum level puts them.", "standard_errors": "Rough allowances for tied endings, a field in a slab, charge in r²SCAN's bands or a semimetal's gap on the k-mesh. They aren't statistical, and leave out the method's own error."}, "search": ["the learned potential PET-MAD, with D3's dispersion, relaxed 32 placings of 2 pairs of endings, and has a work of separation of 3.08 J/m² for this one", "MgB₉N ends, before relaxing and in one cell of its face, in B₄, N at 0.3 Å, MgB₅ at 0.9 Å, MgB₅ at 2.5 Å", "HfH₂ ends, before relaxing and in one cell of its face, in H, Hf at 0.7 Å, H at 1.3 Å, H at 2.7 Å"], "other_endings": ["in the same DFT with MgB₉N ending in MgB₅, B₃N at 0.9 Å, B at 1.0 Å, B₄ at 2.3 Å, which ranks 0.18 J/m² behind: electron barrier 0.93 eV, hole barrier 1.42 eV, dipole −0.51 eV and work of separation 2.90 J/m², with a bare ionisation energy of 5.76 eV for MgB₉N and H–Mg nearest across (its joined cell's furthest atom, of Hf, moved 1.17 Å; less sure, for states deep in a bare slab's gap)"], "bonding": "shortest distance across 1.39 Å (H–B, the film's atom first); contacts within 1.17 times their covalent radii and 0.7 Å of both atoms' shortest: Hf–N 2.7 per nm² at 2.14–2.26 Å, Hf–B 21.4 per nm² at 2.31–2.99 Å, Hf–Mg 1.3 per nm² at 3.03 Å", "structure": {"cell_A": [[5.476, 0.0, 0.0], [0.0, 13.679, 0.0], [0.0, 0.0, 43.2]], "symbols": "B B B B N Mg B B B B B B B B B B Mg N B B B B B B B B N Mg B B B B B B B B B B Mg N B B B B B B B B N Mg B B B B B B B B B B Mg N B B B B B B B B N Mg B B B B B B B B B B Mg N B B B B B B B B N Mg B B B B B B B B B B Mg N B B B B B B B B N Mg B B B B B B B B B B Mg N B B B B B B B B N Mg B B B B B B B B B B Mg N B B B B B B B B N Mg B B B B B B B B B B Mg N B B B B H Hf H H Hf H H Hf H H Hf H H Hf H H Hf H H Hf H H Hf H H Hf H H Hf H H Hf H H Hf H H Hf H H Hf H H Hf H H Hf H H Hf H H Hf H H Hf H H Hf H H Hf H H Hf H H Hf H H Hf H H Hf H H Hf H H Hf H H Hf H H Hf H H Hf H H Hf H H Hf H", "substrate_atoms": 176, "positions_from_the_learned_potential_A": [[0.0, 3.51, 7.59], [3.54, 5.95, 7.69], [1.94, 5.95, 7.69], [5.47, 0.47, 7.74], [2.74, 2.5, 7.84], [2.74, 0.5, 8.06], [4.58, 4.78, 8.26], [0.9, 4.78, 8.26], [3.97, 3.03, 8.32], [1.5, 3.04, 8.32], [0.0, 2.02, 8.37], [0.0, 5.13, 9.79], [1.45, 4.06, 9.85], [4.02, 4.06, 9.85], [0.88, 2.35, 9.91], [4.59, 2.35, 9.91], [2.74, 6.59, 10.09], [2.74, 4.52, 10.48], [5.48, 6.61, 10.58], [1.87, 1.26, 10.75], [3.61, 1.27, 10.75], [0.0, 3.64, 10.78], [2.74, 4.57, 11.99], [3.61, 0.09, 12.04], [1.87, 0.09, 12.04], [2.74, 1.61, 12.2], [0.0, 3.64, 12.31], [0.0, 1.61, 12.79], [1.85, 5.84, 12.88], [3.62, 5.84, 12.88], [1.28, 4.14, 12.95], [4.19, 4.14, 12.95], [2.74, 3.1, 13.01], [2.74, 6.2, 14.38], [4.19, 5.15, 14.44], [1.28, 5.15, 14.44], [3.62, 3.45, 14.5], [1.85, 3.45, 14.5], [2.74, 0.85, 14.6], [5.48, 5.66, 15.08], [0.0, 0.84, 15.19], [4.6, 2.36, 15.34], [0.87, 2.36, 15.34], [2.74, 4.72, 15.4], [5.48, 5.67, 16.6], [0.87, 1.19, 16.66], [4.6, 1.19, 16.66], [0.0, 2.71, 16.81], [2.74, 4.73, 16.92], [2.74, 2.71, 17.4], [1.85, 0.1, 17.5], [3.62, 0.1, 17.5], [4.02, 5.24, 17.57], [1.45, 5.24, 17.57], [0.0, 4.19, 17.63], [2.74, 0.45, 18.99], [1.45, 6.25, 19.05], [4.02, 6.25, 19.05], [0.89, 4.55, 19.12], [4.59, 4.55, 19.12], [5.48, 1.94, 19.21], [2.74, 6.75, 19.69], [2.74, 1.94, 19.8], [1.87, 3.46, 19.96], [3.61, 3.46, 19.96], [0.0, 5.82, 20.02], [2.75, 6.74, 21.2], [3.61, 2.3, 21.29], [1.86, 2.3, 21.28], [2.74, 3.8, 21.42], [0.03, 5.85, 21.52], [0.05, 3.83, 22.0], [4.58, 1.21, 22.17], [0.88, 1.21, 22.15], [1.31, 6.32, 22.18], [4.22, 6.35, 22.11], [2.76, 5.27, 22.24], [5.47, 1.51, 23.71], [1.46, 0.47, 23.69], [4.01, 0.46, 23.74], [3.75, 5.64, 23.66], [1.95, 5.65, 23.8], [2.99, 3.0, 23.71], [2.72, 0.89, 24.43], [0.06, 3.04, 24.54], [4.83, 4.5, 24.29], [1.04, 4.46, 24.64], [0.01, 13.63, 24.6], [2.74, 10.35, 7.59], [0.8, 12.79, 7.69], [4.68, 12.79, 7.69], [2.73, 7.31, 7.74], [0.0, 9.34, 7.84], [0.0, 7.34, 8.06], [1.84, 11.62, 8.26], [3.64, 11.62, 8.26], [1.24, 9.87, 8.32], [4.24, 9.88, 8.32], [2.74, 8.86, 8.37], [2.74, 11.97, 9.79], [4.19, 10.9, 9.85], [1.29, 10.9, 9.85], [3.62, 9.19, 9.91], [1.86, 9.19, 9.91], [0.0, 13.43, 10.09], [0.0, 11.36, 10.48], [2.74, 13.45, 10.58], [4.6, 8.1, 10.75], [0.87, 8.11, 10.75], [2.74, 10.48, 10.78], [5.48, 11.41, 11.99], [0.87, 6.93, 12.04], [4.6, 6.93, 12.04], [0.0, 8.45, 12.2], [2.74, 10.48, 12.31], [2.74, 8.45, 12.79], [4.59, 12.68, 12.88], [0.89, 12.68, 12.88], [4.02, 10.98, 12.95], [1.45, 10.98, 12.95], [0.0, 9.94, 13.01], [0.0, 13.04, 14.38], [1.45, 11.99, 14.44], [4.02, 11.99, 14.44], [0.89, 10.29, 14.5], [4.59, 10.29, 14.5], [5.48, 7.69, 14.6], [2.74, 12.5, 15.08], [2.74, 7.68, 15.19], [1.87, 9.2, 15.34], [3.61, 9.2, 15.34], [0.0, 11.56, 15.4], [2.74, 12.51, 16.6], [3.61, 8.03, 16.66], [1.87, 8.03, 16.66], [2.74, 9.55, 16.81], [0.0, 11.57, 16.92], [0.0, 9.55, 17.4], [4.59, 6.94, 17.5], [0.89, 6.94, 17.5], [1.28, 12.08, 17.57], [4.19, 12.08, 17.57], [2.74, 11.03, 17.63], [0.0, 7.29, 18.99], [4.19, 13.09, 19.05], [1.28, 13.09, 19.05], [3.62, 11.39, 19.12], [1.85, 11.39, 19.12], [2.74, 8.78, 19.21], [5.48, 13.59, 19.69], [0.0, 8.78, 19.8], [4.6, 10.3, 19.96], [0.87, 10.3, 19.96], [2.74, 12.66, 20.02], [5.46, 13.6, 21.23], [0.87, 9.11, 21.24], [4.59, 9.13, 21.23], [5.47, 10.63, 21.4], [2.72, 12.71, 21.53], [2.69, 10.65, 21.85], [1.85, 8.01, 22.06], [3.63, 8.03, 22.03], [3.99, 13.17, 22.19], [1.44, 13.17, 22.17], [5.43, 12.1, 22.22], [2.75, 8.4, 23.52], [4.24, 7.36, 23.59], [1.31, 7.35, 23.65], [0.85, 12.43, 23.7], [4.54, 12.41, 23.75], [5.39, 9.82, 23.68], [0.02, 7.83, 24.24], [2.64, 9.93, 24.09], [1.77, 11.21, 24.36], [3.46, 11.3, 24.61], [2.85, 6.98, 24.55], [5.06, 2.85, 35.61], [1.45, 2.85, 34.79], [3.37, 2.85, 34.08], [1.69, 2.85, 32.76], [3.59, 2.85, 32.01], [0.02, 2.85, 31.32], [3.72, 2.82, 29.99], [0.13, 2.82, 29.32], [2.0, 2.83, 28.6], [0.1, 2.75, 27.36], [4.7, 1.18, 26.4], [3.72, 2.86, 26.02], [2.32, 4.56, 35.61], [4.19, 4.56, 34.79], [0.63, 4.56, 34.08], [4.43, 4.56, 32.76], [0.85, 4.56, 32.01], [2.76, 4.56, 31.32], [0.99, 4.54, 29.99], [2.87, 4.53, 29.33], [4.75, 4.56, 28.69], [2.91, 4.46, 27.32], [1.9, 2.8, 26.55], [1.21, 4.57, 26.06], [5.06, 6.27, 35.61], [1.45, 6.27, 34.79], [3.37, 6.27, 34.08], [1.69, 6.27, 32.76], [3.59, 6.27, 32.01], [0.02, 6.27, 31.32], [3.76, 6.25, 29.99], [0.18, 6.27, 29.3], [2.08, 6.29, 28.66], [0.25, 6.18, 27.29], [4.78, 4.42, 26.61], [4.01, 6.12, 26.16], [2.32, 7.98, 35.61], [4.19, 7.98, 34.79], [0.63, 7.98, 34.08], [4.43, 7.98, 32.76], [0.85, 7.98, 32.01], [2.76, 7.98, 31.32], [1.06, 7.98, 29.98], [2.97, 7.99, 29.29], [4.86, 7.98, 28.54], [3.09, 7.95, 27.29], [2.15, 6.21, 26.64], [1.39, 7.98, 26.18], [5.06, 9.69, 35.61], [1.45, 9.69, 34.79], [3.37, 9.69, 34.08], [1.69, 9.69, 32.76], [3.59, 9.69, 32.01], [0.02, 9.69, 31.32], [3.8, 9.71, 29.98], [0.22, 9.68, 29.26], [2.11, 9.68, 28.59], [0.38, 9.67, 27.22], [4.94, 7.85, 26.36], [4.24, 9.6, 26.06], [2.32, 11.4, 35.61], [4.19, 11.4, 34.79], [0.63, 11.4, 34.08], [4.43, 11.4, 32.76], [0.85, 11.4, 32.01], [2.76, 11.4, 31.32], [1.04, 11.41, 29.97], [2.93, 11.42, 29.27], [4.82, 11.39, 28.57], [2.99, 11.47, 27.28], [2.32, 9.75, 26.5], [1.25, 11.29, 26.0], [5.06, 13.11, 35.61], [1.45, 13.11, 34.79], [3.37, 13.11, 34.08], [1.69, 13.11, 32.76], [3.59, 13.11, 32.01], [0.02, 13.11, 31.32], [3.78, 13.11, 29.97], [0.2, 13.11, 29.24], [2.07, 13.1, 28.48], [0.29, 13.13, 27.23], [4.88, 11.44, 26.53], [3.88, 13.12, 26.46], [2.32, 1.14, 35.61], [4.19, 1.14, 34.79], [0.63, 1.14, 34.08], [4.43, 1.14, 32.76], [0.85, 1.14, 32.01], [2.76, 1.14, 31.32], [1.01, 1.13, 29.98], [2.9, 1.11, 29.27], [4.76, 1.1, 28.5], [2.87, 1.15, 27.25], [2.02, 13.07, 25.99], [1.1, 1.1, 26.38]], "relaxed_positions_A": [[0.0, 3.51, 7.59], [3.54, 5.95, 7.69], [1.94, 5.95, 7.69], [5.47, 0.47, 7.74], [2.74, 2.5, 7.84], [2.74, 0.5, 8.06], [4.58, 4.78, 8.26], [0.9, 4.78, 8.26], [3.97, 3.03, 8.32], [1.5, 3.04, 8.32], [0.0, 2.02, 8.37], [0.0, 5.13, 9.79], [1.45, 4.06, 9.85], [4.02, 4.06, 9.85], [0.88, 2.35, 9.91], [4.59, 2.35, 9.91], [2.74, 6.59, 10.09], [2.74, 4.52, 10.48], [5.48, 6.61, 10.58], [1.87, 1.26, 10.75], [3.61, 1.27, 10.75], [0.0, 3.64, 10.78], [2.74, 4.57, 11.99], [3.61, 0.09, 12.04], [1.87, 0.09, 12.04], [2.74, 1.61, 12.2], [0.0, 3.64, 12.31], [0.0, 1.61, 12.79], [1.85, 5.84, 12.88], [3.62, 5.84, 12.88], [1.28, 4.14, 12.95], [4.19, 4.14, 12.95], [2.74, 3.1, 13.01], [2.74, 6.2, 14.38], [4.19, 5.15, 14.44], [1.28, 5.15, 14.44], [3.62, 3.45, 14.5], [1.85, 3.45, 14.5], [2.74, 0.85, 14.6], [5.48, 5.66, 15.08], [0.0, 0.84, 15.19], [4.6, 2.36, 15.34], [0.87, 2.36, 15.34], [2.74, 4.72, 15.4], [5.48, 5.67, 16.6], [0.87, 1.19, 16.66], [4.6, 1.19, 16.66], [0.0, 2.71, 16.81], [2.74, 4.73, 16.92], [2.74, 2.71, 17.4], [1.85, 0.1, 17.5], [3.62, 0.1, 17.5], [4.02, 5.24, 17.57], [1.45, 5.24, 17.57], [0.0, 4.19, 17.63], [2.74, 0.45, 18.99], [1.45, 6.25, 19.05], [4.02, 6.25, 19.05], [0.89, 4.55, 19.12], [4.59, 4.55, 19.12], [5.48, 1.94, 19.21], [2.74, 6.75, 19.69], [2.74, 1.94, 19.8], [1.87, 3.46, 19.96], [3.61, 3.46, 19.96], [0.0, 5.82, 20.02], [2.75, 6.75, 21.2], [3.6, 2.29, 21.3], [1.86, 2.29, 21.28], [2.74, 3.81, 21.43], [0.04, 5.84, 21.53], [0.05, 3.83, 22.07], [4.57, 1.21, 22.18], [0.86, 1.22, 22.14], [1.31, 6.33, 22.2], [4.22, 6.35, 22.13], [2.77, 5.28, 22.27], [5.48, 1.54, 23.72], [1.45, 0.5, 23.68], [4.0, 0.47, 23.73], [3.77, 5.66, 23.68], [1.96, 5.67, 23.85], [3.02, 3.05, 23.81], [2.72, 0.9, 24.42], [0.1, 3.04, 24.58], [4.85, 4.53, 24.35], [1.09, 4.46, 24.72], [0.01, 13.67, 24.63], [2.74, 10.35, 7.59], [0.8, 12.79, 7.69], [4.68, 12.79, 7.69], [2.73, 7.31, 7.74], [0.0, 9.34, 7.84], [0.0, 7.34, 8.06], [1.84, 11.62, 8.26], [3.64, 11.62, 8.26], [1.24, 9.87, 8.32], [4.24, 9.88, 8.32], [2.74, 8.86, 8.37], [2.74, 11.97, 9.79], [4.19, 10.9, 9.85], [1.29, 10.9, 9.85], [3.62, 9.19, 9.91], [1.86, 9.19, 9.91], [0.0, 13.43, 10.09], [0.0, 11.36, 10.48], [2.74, 13.45, 10.58], [4.6, 8.1, 10.75], [0.87, 8.11, 10.75], [2.74, 10.48, 10.78], [5.48, 11.41, 11.99], [0.87, 6.93, 12.04], [4.6, 6.93, 12.04], [0.0, 8.45, 12.2], [2.74, 10.48, 12.31], [2.74, 8.45, 12.79], [4.59, 12.68, 12.88], [0.89, 12.68, 12.88], [4.02, 10.98, 12.95], [1.45, 10.98, 12.95], [0.0, 9.94, 13.01], [0.0, 13.04, 14.38], [1.45, 11.99, 14.44], [4.02, 11.99, 14.44], [0.89, 10.29, 14.5], [4.59, 10.29, 14.5], [5.48, 7.69, 14.6], [2.74, 12.5, 15.08], [2.74, 7.68, 15.19], [1.87, 9.2, 15.34], [3.61, 9.2, 15.34], [0.0, 11.56, 15.4], [2.74, 12.51, 16.6], [3.61, 8.03, 16.66], [1.87, 8.03, 16.66], [2.74, 9.55, 16.81], [0.0, 11.57, 16.92], [0.0, 9.55, 17.4], [4.59, 6.94, 17.5], [0.89, 6.94, 17.5], [1.28, 12.08, 17.57], [4.19, 12.08, 17.57], [2.74, 11.03, 17.63], [0.0, 7.29, 18.99], [4.19, 13.09, 19.05], [1.28, 13.09, 19.05], [3.62, 11.39, 19.12], [1.85, 11.39, 19.12], [2.74, 8.78, 19.21], [5.48, 13.59, 19.69], [0.0, 8.78, 19.8], [4.6, 10.3, 19.96], [0.87, 10.3, 19.96], [2.74, 12.66, 20.02], [5.45, 13.61, 21.23], [0.87, 9.11, 21.26], [4.61, 9.12, 21.24], [5.46, 10.64, 21.42], [2.71, 12.7, 21.54], [2.7, 10.64, 21.86], [1.87, 8.02, 22.07], [3.63, 8.03, 22.05], [3.98, 13.17, 22.2], [1.43, 13.18, 22.18], [5.42, 12.11, 22.25], [2.77, 8.41, 23.53], [4.26, 7.37, 23.6], [1.33, 7.37, 23.66], [0.84, 12.46, 23.72], [4.53, 12.44, 23.79], [5.44, 9.85, 23.76], [0.03, 7.83, 24.29], [2.65, 9.95, 24.09], [1.84, 11.27, 24.28], [3.47, 11.34, 24.7], [2.87, 7.02, 24.57], [5.02, 2.81, 35.71], [1.41, 2.8, 34.89], [3.33, 2.81, 34.18], [1.65, 2.81, 32.86], [3.55, 2.81, 32.11], [-0.02, 2.81, 31.42], [3.71, 2.78, 30.09], [0.14, 2.77, 29.39], [2.01, 2.77, 28.7], [0.16, 2.73, 27.45], [4.81, 1.11, 26.61], [3.79, 2.75, 26.13], [2.28, 4.52, 35.71], [4.15, 4.51, 34.89], [0.59, 4.51, 34.18], [4.39, 4.52, 32.86], [0.82, 4.52, 32.11], [2.72, 4.52, 31.42], [0.97, 4.5, 30.09], [2.88, 4.49, 29.4], [4.75, 4.51, 28.77], [2.94, 4.44, 27.37], [1.95, 2.76, 26.64], [1.24, 4.57, 26.1], [5.02, 6.23, 35.71], [1.41, 6.22, 34.89], [3.33, 6.22, 34.18], [1.65, 6.23, 32.86], [3.55, 6.23, 32.11], [-0.02, 6.23, 31.42], [3.75, 6.2, 30.09], [0.19, 6.23, 29.38], [2.07, 6.23, 28.72], [0.29, 6.14, 27.32], [4.82, 4.35, 26.66], [4.07, 6.07, 26.16], [2.28, 7.94, 35.71], [4.15, 7.93, 34.89], [0.59, 7.93, 34.18], [4.39, 7.94, 32.86], [0.82, 7.94, 32.11], [2.72, 7.94, 31.42], [1.04, 7.93, 30.07], [2.98, 7.93, 29.35], [4.86, 7.93, 28.62], [3.11, 7.93, 27.34], [2.23, 6.2, 26.68], [1.41, 7.93, 26.21], [5.02, 9.65, 35.71], [1.41, 9.64, 34.89], [3.33, 9.64, 34.18], [1.65, 9.65, 32.86], [3.55, 9.65, 32.11], [-0.02, 9.65, 31.42], [3.78, 9.65, 30.06], [0.24, 9.64, 29.33], [2.11, 9.61, 28.64], [0.38, 9.64, 27.27], [4.98, 7.85, 26.36], [4.26, 9.58, 26.05], [2.28, 11.36, 35.71], [4.15, 11.35, 34.89], [0.59, 11.35, 34.18], [4.39, 11.36, 32.86], [0.82, 11.36, 32.11], [2.72, 11.36, 31.42], [1.02, 11.35, 30.06], [2.91, 11.35, 29.31], [4.82, 11.36, 28.65], [2.98, 11.43, 27.34], [2.35, 9.77, 26.44], [1.26, 11.32, 26.07], [5.02, 13.07, 35.71], [1.41, 13.06, 34.89], [3.33, 13.06, 34.18], [1.65, 13.07, 32.86], [3.55, 13.07, 32.11], [-0.02, 13.07, 31.42], [3.75, 13.04, 30.07], [0.2, 13.07, 29.35], [2.07, 13.05, 28.63], [0.34, 13.09, 27.32], [4.89, 11.38, 26.62], [3.94, 13.11, 26.37], [2.28, 1.1, 35.71], [4.15, 1.09, 34.89], [0.59, 1.1, 34.18], [4.39, 1.1, 32.86], [0.82, 1.1, 32.11], [2.72, 1.1, 31.42], [1.0, 1.09, 30.08], [2.89, 1.05, 29.37], [4.76, 1.05, 28.66], [2.89, 1.06, 27.31], [2.09, 13.08, 25.98], [1.16, 1.12, 26.24]], "largest_force_eV_per_A": 0.07}, "notes_on_the_results": {"warnings": ["The slab of MgB₉N carries a field, by which its levels are put 0.40 eV lower at the interface than in its middle. The values are less sure for that.", "Alone, the slab of MgB₉N has states deep in its gap, as a face that isn't fully reconstructed does. Its bare levels, the dipole and the work may therefore be far from a real surface's, and so may the line-up where the crystals hardly bond."]}, "run_times": ["structure search with the learned potential PET-MAD and D3 (272 atoms): 1,094 s on 16 vCPUs (AMD EPYC).", "r²SCAN+rVV10 potentials and edges of a bulk crystal in our DFT code (22 atoms): 4 s on 16 vCPUs (AMD EPYC).", "HSE06 band edges of a bulk crystal in our DFT code (22 atoms): 10 s on 16 vCPUs (Intel Xeon).", "r²SCAN+rVV10 relaxation of a slab in our DFT code, 5 runs (96 to 272 atoms): 154 to 2,343 s each on 16 vCPUs (Intel Xeon).", "r²SCAN+rVV10 single point of a slab in our DFT code, 5 runs (96 to 272 atoms): 40 to 403 s each on 16 vCPUs (Intel Xeon)."]}